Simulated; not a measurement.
{"property": "cleavage with guests", "host": "NiAl", "host_structure": "B2", "plane": "(1 1 0)", "guest": "Mg on Al sites", "coverage": "2.16 per nm², which is 1 in 4 of the plane's own cells", "series": ["The cleavage of B2 NiAl on (1 1 0), with guests on Al sites, 1 in 4 cells", "The cleavage of B2 NiAl on (1 1 0), with Mg on Al sites"], "definition": "The guests lie in an ordered sheet at the cut. The work of separation is the energy to part the crystal at a cut, per unit area, and so is the sum of the two new faces' energies. The rigid one moves the two sides apart with no atom relaxed, and the traction is its slope with the opening. The relaxed work's change for each guest is the guest's energy on the new face less that in the crystal, which is the segregation energy in Rice and Wang's theory of embrittlement. A negative one weakens the crystal. The number of guests is fixed, as in a fast fracture, and every cell is neutral. The relaxed work takes them from their lowest form in the crystal to their lowest on a face, and the rigid one parts the crystal as it has relaxed around them. The rigid values are those of one cut. The cut one layer further along, or one that leaves the guests on the other half, can be weaker. Other defects of the same atoms in the crystal, such as an interstitial guest beside a vacancy, weren't searched, and may be lower. The z axis is the plane's normal, so a slab's upper face is (1 1 0).", "method": "r²SCAN in VASP 6.6.1 (a patched build), on 56 sites that are 14.2 Å thick, in a cell of 7.01 × 7.01 Å at 71°, with about 12.5 Å of vacuum once they're apart. The learned potential PET-MAD ranked the plane's cuts, of which r²SCAN's lowest was taken, and searched the clean faces for a reconstruction in this cell. It then relaxed the guest from the faces' outermost Al sites, and from each sort of Al site in the crystal, in 22 relaxations. r²SCAN relaxed the lowest forms, and every value and structure here is DFT's. In the crystal the plane's lattice and the cell's lean were held, and its height relaxed on the coarser mesh, so the traction at no opening isn't quite zero. The guest was given no moment of its own in its relaxations. In the guest's relaxations, the host's own atoms were given moments only on a face whose clean form has some. Proposed forms in which a layer peels off were left out, since in a metastable crystal they begin another phase. So were clean faces on which the search's heat or hard shakes had put an atom on another element's site, or sunk one metal below another, which takes diffusion. The slab's middle, with 8 of its atoms, was held as in the crystal. The rest was relaxed on 15 k-points, and the energy is on 36 k-points, with Methfessel–Paxton smearing of 0.2 eV and, where its faces differ, a dipole correction. A relaxation had that only if the slab has a gap and its two vacuum levels differ by over 1 eV. The closed cell has the same points in the plane, and its cut was opened by lengthening its third vector, with fewer points along that as it opens, which can move the curve's tail by up to 3% of the work. All values are from plane waves to 600 eV and the PAW datasets Ni_sv_GW, Al and Mg. Stresses were corrected for the basis's Pulay stress. Moments, parallel on each face, were tried on any d elements among the atoms that lose bonds. A magnetic state is given if it's over 4 meV lower, so where moments are just setting in, a traction can be too high by a few per cent of the peak. PBEsol, RPBE and r²SCAN+rVV10 repeated the key energies, and the traction at r²SCAN's peak, as single points on its structures, strained to their own lattices, but for r²SCAN+rVV10, which is on r²SCAN's. The other functionals had the starting moments of r²SCAN's magnetic states, and tried no others. Bader's charges are from critic2. Neighbours are listed out to 3.02 Å, or to 1.22 times the nearest one's distance if that is more, and gaps are those on the k-mesh. There is no spin–orbit coupling, zero-point motion or temperature.", "known_errors": "Values of this sort haven't been checked against measurements. In a few tests, a finer k-mesh, a thicker slab or single points in a second code, our DFT code, moved a guest's change in the relaxed work by about 0.01 eV, or under 1% of its cell's work. A harder search of 9 random cases moved none by over 0.01 eV. Those forms are included, but a face, or a guest on a site, may have a lower one too. The changes in the rigid work and the traction depend far more on the guest's form, and on how it lies to the cut: with N in AlN, two equally low forms give the first as 0.0 and −1.0 eV. ", "change_in_the_relaxed_work_eV_per_guest": {"r2SCAN": -0.52, "PBEsol": -0.54, "RPBE": -0.48, "r2SCAN+rVV10": -0.55}, "agreement_on_that_change": "The methods agree on the sign. They span 0.07 eV, or 13% of their mean size.", "change_in_the_relaxed_work_percent": {"r2SCAN": -5.1, "PBEsol": -5.1, "RPBE": -5.5, "r2SCAN+rVV10": -4.7}, "change_in_the_rigid_work_eV_per_guest": {"r2SCAN": -0.31, "PBEsol": -0.31, "RPBE": -0.27, "r2SCAN+rVV10": -0.33}, "change_in_the_peak_traction_percent": {"r2SCAN": -3.6, "PBEsol": -4.4, "RPBE": -4.1, "r2SCAN+rVV10": -3.3}, "agreement_on_the_traction's_change": "The methods agree on the sign. They span 1.1 percentage points, or 29% of their mean size.", "relaxed_work_of_separation_J_per_m2": {"with_guests": {"r2SCAN": 3.37, "PBEsol": 3.44, "RPBE": 2.72, "r2SCAN+rVV10": 3.84}, "clean": {"r2SCAN": 3.55, "PBEsol": 3.62, "RPBE": 2.88, "r2SCAN+rVV10": 4.03}}, "peak_traction_GPa": {"with_guests": {"r2SCAN": 27.0, "PBEsol": 25.8, "RPBE": 21.9, "r2SCAN+rVV10": 28.1}, "clean": {"r2SCAN": 28.0, "PBEsol": 27.0, "RPBE": 22.9, "r2SCAN+rVV10": 29.0}}, "cut": {"bonds_broken_in_the_cell": "16 Ni–Al of 2.48 Å, 8 Ni–Ni of 2.86 Å, 8 Al–Al of 2.86 Å", "outermost_atoms": "4 Ni + 4 Al on both faces", "gap_between_its_atomic_planes_ang": 2.02}, "perfect_crystal_r2SCAN": {"space_group": "Pm-3m (221)", "conventional_cell_to_which_the_indices_refer": {"a_ang": 2.86}, "atoms": [{"element": "Ni", "neighbours_ang": "8 Al at 2.477, 6 Ni at 2.860", "bader_charge_e": -1.86}, {"element": "Al", "neighbours_ang": "8 Ni at 2.477, 6 Al at 2.860", "bader_charge_e": 1.86}]}, "guest_in_the_crystal_r2SCAN": {"distance_from_the_cut's_middle_ang": 1.02, "neighbours_ang": "4 Ni at 2.536, 4 Ni at 2.549, 2 Al at 2.839, 4 Al at 2.862", "bader_charge_e": 1.54, "expansion_along_the_normal_ang": 0.04, "starts_on_the_coarser_mesh": [{"start": "one of the search's", "ended": "as the one given"}], "structure": {"cell_ang": [[5.721, -4.045, 0.0], [5.721, 4.045, 0.0], [0.0, -2.023, 14.195]], "atoms_ang": ["Ni 0.001 2.024 1.020", "Al -1.430 -0.002 1.012", "Ni 0.000 4.043 3.045", "Al -1.430 2.020 3.041", "Ni -0.001 6.065 5.073", "Al -1.430 4.043 5.070", "Ni -0.002 8.093 7.098", "Al -1.430 6.070 7.097", "Ni -0.001 10.116 9.122", "Al -1.430 8.093 9.126", "Ni 0.030 12.136 11.091", "Al -1.430 10.115 11.155", "Ni 0.031 14.209 13.181", "Ni 2.831 2.023 1.075", "Al 1.430 0.000 1.017", "Ni 2.862 4.042 3.045", "Al 1.422 2.020 3.057", "Ni 2.863 6.066 5.069", "Al 1.431 4.043 5.072", "Ni 2.861 8.094 7.094", "Al 1.431 6.070 7.095", "Ni 2.860 10.115 9.121", "Al 1.422 8.093 9.110", "Ni 2.859 12.135 11.146", "Al 1.430 10.113 11.150", "Ni 2.829 14.108 13.180", "Al 1.409 12.136 13.181", "Ni 5.751 2.023 1.075", "Al 4.291 0.002 1.012", "Ni 5.719 4.042 3.045", "Al 4.291 2.020 3.051", "Ni 5.719 6.066 5.069", "Al 4.291 4.044 5.071", "Ni 5.720 8.094 7.094", "Al 4.291 6.069 7.095", "Ni 5.721 10.115 9.121", "Al 4.291 8.093 9.115", "Ni 5.722 12.135 11.146", "Al 4.291 10.112 11.154", "Ni 5.752 14.108 13.180", "Al 4.291 12.136 13.181", "Ni 8.580 2.024 1.020", "Al 7.151 0.000 1.017", "Ni 8.581 4.043 3.045", "Al 7.159 2.020 3.057", "Ni 8.582 6.065 5.073", "Al 7.150 4.043 5.072", "Ni 8.583 8.093 7.098", "Al 7.150 6.070 7.095", "Ni 8.583 10.116 9.122", "Al 7.159 8.093 9.110", "Ni 8.551 12.136 11.091", "Al 7.151 10.113 11.150", "Ni 8.550 14.209 13.181", "Al 7.173 12.136 13.181", "Mg -1.430 12.136 13.181"]}}, "guest_on_a_face_r2SCAN": {"face": "upper", "height_over_the_host's_outermost_atom_ang": 0.33, "neighbours_ang": "4 Ni at 2.609, 2 Ni at 2.812, 2 Al at 2.874, 2 Al at 3.128", "bader_charge_e": 1.48, "work_function_eV": {"upper_face": 4.59, "lower_face": 4.86}, "starts_on_the_coarser_mesh": [{"start": "one of the search's", "ended": "as the one given"}], "structure": {"cell_ang": [[5.721, -4.045, 0.0], [5.721, 4.045, 0.0], [0.0, 0.0, 24.6]], "atoms_ang": ["Ni -0.002 2.023 6.357", "Al -1.431 0.001 6.174", "Ni -0.001 4.046 8.298", "Al -1.431 2.024 8.261", "Ni 0.000 6.068 10.271", "Al -1.431 4.046 10.302", "Ni 0.000 8.091 12.318", "Al -1.431 6.069 12.318", "Ni -0.010 10.111 14.366", "Al -1.431 8.091 14.337", "Ni -0.018 12.137 16.357", "Al -1.431 10.112 16.404", "Ni 0.064 14.209 18.260", "Ni 2.862 2.024 6.357", "Al 1.430 0.001 6.179", "Ni 2.861 4.046 8.298", "Al 1.430 2.024 8.259", "Ni 2.860 6.069 10.271", "Al 1.430 4.046 10.303", "Ni 2.860 8.091 12.318", "Al 1.430 6.069 12.318", "Ni 2.870 10.117 14.366", "Al 1.440 8.091 14.333", "Ni 2.843 12.137 16.323", "Al 1.430 10.114 16.341", "Ni 2.795 14.110 18.260", "Al 1.424 12.137 18.459", "Ni 5.719 2.024 6.357", "Al 4.290 0.001 6.173", "Ni 5.719 4.046 8.298", "Al 4.290 2.023 8.261", "Ni 5.721 6.069 10.271", "Al 4.290 4.046 10.304", "Ni 5.721 8.091 12.318", "Al 4.290 6.069 12.318", "Ni 5.711 10.117 14.366", "Al 4.290 8.091 14.342", "Ni 5.738 12.137 16.323", "Al 4.290 10.116 16.404", "Ni 5.785 14.110 18.260", "Al 4.290 12.137 18.447", "Ni 8.583 2.023 6.357", "Al 7.150 0.001 6.179", "Ni 8.582 4.046 8.298", "Al 7.151 2.024 8.259", "Ni 8.581 6.068 10.271", "Al 7.150 4.046 10.303", "Ni 8.581 8.091 12.318", "Al 7.151 6.069 12.318", "Ni 8.591 10.111 14.366", "Al 7.140 8.091 14.333", "Ni 8.599 12.137 16.357", "Al 7.151 10.114 16.341", "Ni 8.516 14.209 18.260", "Al 7.156 12.137 18.459", "Mg -1.431 12.137 18.789"]}}, "clean_slab_r2SCAN": {"work_function_eV": 4.87, "largest_move_from_the_crystal's_sites_ang": 0.11}, "rigid_opening_with_guests_r2SCAN": {"columns": ["opening_ang", "energy_J_per_m2", "traction_GPa"], "rows": ["0 | 0.0 | -0.01", "0.25 | 0.305 | 21.2", "0.45 | 0.79 | 26.4", "0.54 | 1.032 | 27.0", "0.65 | 1.323 | 26.2", "0.9 | 1.938 | 22.5", "1.4 | 2.821 | 13.5", "2.2 | 3.392 | 3.58", "apart | 3.638 | –"]}, "rigid_opening_clean_r2SCAN": {"columns": ["opening_ang", "energy_J_per_m2", "traction_GPa"], "rows": ["0 | 0.0 | 0.17", "0.25 | 0.322 | 21.9", "0.45 | 0.831 | 27.7", "0.52 | 1.025 | 28.0", "0.65 | 1.386 | 27.3", "0.9 | 2.027 | 23.4", "1.4 | 2.935 | 13.7", "2.2 | 3.5 | 3.41", "apart | 3.744 | –"]}, "run_times": ["r²SCAN relaxation of the crystal, in VASP (2 atoms): 230 s on 16 vCPUs (AMD EPYC).", "a search of cuts and their faces on the learned potential PET-MAD (14 atoms): 77 s on 16 vCPUs (AMD EPYC).", "r²SCAN relaxation of a slab, in VASP (14 atoms): 1,736 s on 16 vCPUs (AMD EPYC).", "r²SCAN trial of moments, in VASP (14 atoms): 523 s on 16 vCPUs (AMD EPYC).", "r²SCAN relaxation of a slab, from a shake, in VASP (14 atoms): 1,610 s on 16 vCPUs (AMD EPYC).", "a search of faces in a wider cell on the learned potential PET-MAD (56 atoms): 253 s on 16 vCPUs (Intel Xeon).", "r²SCAN relaxation of a slab, in VASP, 3 runs (56 atoms): 1,291 to 5,946 s each on 32 vCPUs (AMD EPYC).", "r²SCAN trial of moments, in VASP (56 atoms): 5,514 s on 32 vCPUs (Intel Xeon).", "r²SCAN relaxation of a slab, from a shake, in VASP (56 atoms): 6,139 s on 32 vCPUs (AMD EPYC).", "a search of a guest's sites on the learned potential PET-MAD (56 atoms): 63 s on 16 vCPUs (AMD EPYC).", "r²SCAN single point of the closed cell, in VASP, 3 runs (56 atoms): 1,421 to 3,356 s each on 32 vCPUs (AMD EPYC).", "r²SCAN single point of a slab, in VASP, 4 runs (56 atoms): 3,327 to 10,301 s each on 32 vCPUs (AMD EPYC).", "r²SCAN single point of a partly opened cut, in VASP, 14 runs (56 atoms): 2,170 to 10,158 s each on 32 vCPUs (AMD EPYC, Intel Xeon).", "PBEsol relaxation of the crystal, in VASP (2 atoms): 21 s on 16 vCPUs (AMD EPYC).", "PBEsol single point of the closed cell, in VASP, 2 runs (56 atoms): 1,994 to 3,093 s each on 32 vCPUs (Intel Xeon).", "PBEsol single point of a slab, in VASP, 4 runs (56 atoms): 1,531 to 3,639 s each on 32 vCPUs (AMD EPYC, Intel Xeon).", "PBEsol single point of a partly opened cut, in VASP, 2 runs (56 atoms): 1,842 to 1,914 s each on 32 vCPUs (AMD EPYC, Intel Xeon).", "RPBE relaxation of the crystal, in VASP (2 atoms): 35 s on 16 vCPUs (AMD EPYC).", "RPBE single point of the closed cell, in VASP, 2 runs (56 atoms): 1,835 to 2,389 s each on 32 vCPUs (AMD EPYC).", "RPBE single point of a slab, in VASP, 4 runs (56 atoms): 2,106 to 3,063 s each on 32 vCPUs (AMD EPYC).", "RPBE single point of a partly opened cut, in VASP, 2 runs (56 atoms): 2,237 to 2,249 s each on 32 vCPUs (AMD EPYC, Intel Xeon).", "r²SCAN+rVV10 single point of the closed cell, in VASP, 2 runs (56 atoms): 1,613 to 3,346 s each on 32 vCPUs (AMD EPYC).", "r²SCAN+rVV10 single point of a slab, in VASP, 4 runs (56 atoms): 2,456 to 5,043 s each on 32 vCPUs (AMD EPYC).", "r²SCAN+rVV10 single point of a partly opened cut, in VASP, 2 runs (56 atoms): 2,231 to 2,865 s each on 32 vCPUs (AMD EPYC).", "r²SCAN relaxation of the crystal with its guest, in VASP (56 atoms): 4,216 s on 32 vCPUs (AMD EPYC)."]}